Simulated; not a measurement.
{"series": "Single impacts of Ar at 25 eV on amorphous SiO₂, along the normal, aimed at point 2 of an evenly scattered sequence", "what_changes": "the surface's ending or coverage, and with it the atoms at the aim", "about": "These values are gathered from the members' own records, and the series may have further members that aren't given here. A pair of members is compared in the methods that have both. The methods disagree on it if two put it in opposite orders, each by more than any stated margin, and it's otherwise too close to tell if one is within that margin. Signs are counted likewise. A percentage is null where the mean size is within the margin. Agreement between methods doesn't show that they're right.", "quantities": [{"quantity": "the share of its energy that the projectile takes away, in %", "methods_and_checks": ["Each value is from one trajectory of a neutral atom into a slab at rest, by Born–Oppenheimer dynamics in VASP in the functional that is named. It hasn't been checked against measurements. The periodic cells are small, which can change what leaves and the damage. Such cells were tested against much larger ones with Ar, on a learned potential. Where either cell lost an atom off its top, both lost as many in about 70%. The counts of broken bonds differed by 28% of their mean. Bonds are judged by distance."], "members": [{"member": "a rearranged form of amorphous SiO₂ with F", "note": "In r²SCAN: The Ar is reflected, and keeps 0.74 eV (3.0% of its energy). Nothing else leaves within 588 fs. Once relaxed, atoms of the slab that have moved by over 1 Å: 1 F (it began level with the host's top). The furthest move is 5.38 Å. Bonds between its remaining atoms that are broken: 1 Si–F. New ones: 1 Si–O and 1 Si–F (1.65 to 1.83 Å). Its own record lists a doubt.", "r²SCAN": 3.0}, {"member": "amorphous SiO₂ with 1.4 free OH per nm²", "note": "In r²SCAN: The Ar is reflected, and keeps 1.35 eV (5.4% of its energy). Nothing else leaves within 577 fs. No bond is left broken or new. Its own record lists a doubt.", "r²SCAN": 5.4}, {"member": "amorphous SiO₂ with 4.1 Si–CH₃ per nm²", "note": "In r²SCAN: The Ar is reflected, and keeps 1.96 eV (7.8% of its energy). Nothing else leaves within 525 fs. No bond is left broken or new. Its own record lists a doubt.", "r²SCAN": 7.8}]}, {"quantity": "the projectile's greatest depth beneath the top layer of Si atoms, in Å", "methods_and_checks": ["Each value is from one trajectory of a neutral atom into a slab at rest, by Born–Oppenheimer dynamics in VASP in the functional that is named. It hasn't been checked against measurements. That layer's height is the one above which the slab at rest has about one such atom per 30 Å²."], "members": [{"member": "a rearranged form of amorphous SiO₂ with F", "note": "Its highest Si, which is bonded to 3 O and 1 F, lies 1.1 Å above that layer, and its highest atom of any kind 2.3 Å. Its own record lists a doubt.", "r²SCAN": 2.61}, {"member": "amorphous SiO₂ with 1.4 free OH per nm²", "note": "Its highest Si, which is bonded to 4 O, lies 0.7 Å above that layer, and its highest atom of any kind 1.8 Å. Its own record lists a doubt.", "r²SCAN": 3.53}, {"member": "amorphous SiO₂ with 4.1 Si–CH₃ per nm²", "note": "Its highest Si, which is bonded to 1 C and 3 O, lies 0.6 Å above that layer, and its highest atom of any kind 2.8 Å. Its own record lists a doubt.", "r²SCAN": 3.8}]}, {"quantity": "the greatest kinetic energy of any of the slab's atoms, in eV", "methods_and_checks": ["Each value is from one trajectory of a neutral atom into a slab at rest, by Born–Oppenheimer dynamics in VASP in the functional that is named. It hasn't been checked against measurements."], "members": [{"member": "a rearranged form of amorphous SiO₂ with F", "note": "Its own record lists a doubt.", "r²SCAN": 7.1}, {"member": "amorphous SiO₂ with 1.4 free OH per nm²", "note": "Its own record lists a doubt.", "r²SCAN": 3.47}, {"member": "amorphous SiO₂ with 4.1 Si–CH₃ per nm²", "note": "Its own record lists a doubt.", "r²SCAN": 3.75}]}, {"quantity": "the potential energy at the step with the greatest force on the projectile, in eV", "methods_and_checks": ["Single points in VASP on structures from one r²SCAN trajectory for each member, counted from the slab at rest and the projectile far away. All the methods share those structures, and what an impact leaves is partly chance, so their agreement doesn't make a jump between members a trend. No such energy has been checked against a measurement."], "members": [{"member": "a rearranged form of amorphous SiO₂ with F", "note": "Its own record lists a doubt.", "r²SCAN": 8.11, "r²SCAN+rVV10": 8.04, "PBEsol": 7.75, "RPBE": 8.4}, {"member": "amorphous SiO₂ with 1.4 free OH per nm²", "note": "Its own record lists a doubt.", "r²SCAN": 15.14, "r²SCAN+rVV10": 14.92, "PBEsol": 14.29, "RPBE": 15.78}, {"member": "amorphous SiO₂ with 4.1 Si–CH₃ per nm²", "note": "Its own record lists a doubt.", "r²SCAN": 14.67, "r²SCAN+rVV10": 14.46, "PBEsol": 13.79, "RPBE": 15.18, "HSE06": 14.75}], "agreement": {"margin": 0.2, "all methods": {"on_each_member's_sign": {"agree": 3, "disagree": 0}, "on_each_pair's_order": {"agree": 3, "disagree": 0}}, "r²SCAN+rVV10 against r²SCAN": {"on_each_member's_sign": {"agree": 3, "disagree": 0}, "on_each_pair's_order": {"agree": 3, "disagree": 0}, "mean_difference": -0.167, "mean_absolute_difference_as_percent_of_the_mean_size": 1.3, "mean_absolute_difference_in_changes_between_members_as_percent_of_their_mean_size": 2.1}, "PBEsol against r²SCAN": {"on_each_member's_sign": {"agree": 3, "disagree": 0}, "on_each_pair's_order": {"agree": 3, "disagree": 0}, "mean_difference": -0.697, "mean_absolute_difference_as_percent_of_the_mean_size": 5.5, "mean_absolute_difference_in_changes_between_members_as_percent_of_their_mean_size": 7.4}, "RPBE against r²SCAN": {"on_each_member's_sign": {"agree": 3, "disagree": 0}, "on_each_pair's_order": {"agree": 3, "disagree": 0}, "mean_difference": 0.48, "mean_absolute_difference_as_percent_of_the_mean_size": 3.8, "mean_absolute_difference_in_changes_between_members_as_percent_of_their_mean_size": 5.0}}}]}